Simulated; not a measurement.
{"formula": "ThNb3O9", "space_group": "P2_1/m", "property": "orbital make-up of the electronic states", "method": {"name": "r²SCAN, with Löwdin's projections of the states", "program": "our DFT code", "known_error": "In our tests on 61 crystals, our DFT code and VASP agreed within 0.05 eV on a centre and 1 point on a share nine times in ten, but another choice of orbitals often changes a share by 10 to 60% of itself, and typically moves a centre by 0.1 eV, or by 0.3 for an early metal's d and 0.7 for a metal's p."}, "notes": ["Our DFT code projects the states on free atoms' orbitals, made orthogonal by Löwdin's method, and our own script averages over energy, so counts and shares are approximate.", "A shell's centre is the mean energy of the middle 80% of its filled states, over all its element's atoms, and its marks are the means around their 10% and 90% points. Its count includes its share of the bonds, so a formally empty shell has one too.", "What a shell has below the lowest energy that is counted, as in the 2s bands of N, O and F, is left out, so its count can be short.", "Energies are from the Fermi level, and states are counted down to −12 eV. A shell may have gaps between its marks, so its centre is a mean and needn't be a level. Weight in a distant band can pull a mark far out, and the centre too.", "Densities of states are of both spins, and are converged to about 5%, except beside narrow peaks and in dips. Those at the Fermi level are averaged over about 0.1 eV, so beside a steep edge they take in its tail.", "The rest of the states lies in shells that aren't named, such as most elements' outer s, or in no orbital, as between the atoms. Most metals' empty p shells aren't projected on, so their neighbours' counts and shares take in part of that weight.", "The d shell of Th is wide enough to take in part of the neighbours' states, so its weight in the filled states and at the Fermi level can be too high.", "The f shell of Th is empty in the free atom, so its count is mixed in from other states, and its weight in the filled states and at the Fermi level depends much on the projection.", "These states are calculated without spin–orbit coupling, which would split Th 5f and Th 6d.", "The remaining notes are on the crystal's structure and ground state.", "Without a U, r²SCAN can turn an insulating oxide or halide with moments into a metal.", "r²SCAN can give a metal moments that are too large, or that the real one lacks, and can choose the wrong order."], "caution": "The crystal's structure or ground state is in some doubt; see the notes after the results.", "structure": {"cell": {"a": 5.372, "b": 7.553, "c": 8.388, "beta": 91.73}, "sites": [["Th", "2e", 0.0317, 0.25, 0.4328], ["Nb", "2a", 0, 0, 0], ["Nb", "4f", 0.4713, 0.0097, 0.7039], ["O", "2e", 0.0868, 0.25, 0.9803], ["O", "2e", 0.3427, 0.25, 0.654], ["O", "2e", 0.4309, 0.25, 0.3176], ["O", "4f", 0.1492, 0.5652, 0.7781], ["O", "4f", 0.2574, 0.5392, 0.4658], ["O", "4f", 0.3248, 0.5493, 0.126]], "relaxed_in": "r²SCAN", "starting_structure": "a guess, made by putting other elements into another crystal's structure, and relaxing or resizing it with learned potentials"}, "values": {"filled_shells": {"Th 6d": {"electrons_per_atom": 1.3, "centre_eV": -6.52, "lower_mark_eV": -8.0, "upper_mark_eV": -4.6}, "Th 5f": {"electrons_per_atom": 0.6, "centre_eV": -5.34, "lower_mark_eV": -7.2, "upper_mark_eV": -3.9}, "Nb 4d": {"electrons_per_atom": 2.6, "centre_eV": -6.37, "lower_mark_eV": -8.0, "upper_mark_eV": -1.9}, "O 2p": {"electrons_per_atom": 4.8, "centre_eV": -5.51, "lower_mark_eV": -7.6, "upper_mark_eV": -3.8}}, "states_at_the_fermi_level_per_eV_per_atom": 0.1, "mean_states_per_eV_per_atom_in_ranges_from_the_fermi_level": {"−1.5 to 0 eV": 0.051, "−0.3 to 0 eV": 0.25, "0 to 0.3 eV": 0.11, "0 to 1.5 eV": 0.47}, "shares_at_the_fermi_level_percent": {"Nb 4d": 85, "O 2p": 10, "Th 5f": 2, "Th 6d": 1, "the rest": 2}, "states_at_the_fermi_level_per_eV_per_atom_of_its_element": {"Th 6d": 0.012, "Th 5f": 0.022, "Nb 4d": 0.38, "O 2p": 0.015}}, "ground_state": {"method": "r²SCAN", "program": "our DFT code", "energy_above_hull_meV_per_atom": 32, "magnetic_order": "ferromagnetic", "kind_of_order_is_decided_in_this_method": false}, "notes_on_the_results": {"notes": ["Within 1.5 eV of the Fermi level the density of states, per eV and atom and averaged over about 0.1 eV, is highest (0.82) at +1.40 eV. Unaveraged, it is under 0.002, as in a gap or a very light band, from about −3.45 to −0.40 eV.", "The remaining notes are on the crystal's structure and ground state.", "The magnetic order is undecided, since the lowest states are too close to rank with confidence."]}, "run_times": {"this_property": ["Our DFT code, r²SCAN single point with density of states (26 atoms, 175 k-points, 864-point k-mesh for the density of states, spin-polarised): 1.7 min on 16 vCPUs (AMD EPYC)."]}}